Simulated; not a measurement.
{"formula": "K2Ac2RhO7", "space_group": "R-3c", "property": "Bader charges", "method": {"name": "r²SCAN, with Bader's analysis of the density", "program": "our DFT code", "known_error": "In our tests on over 100 crystals, our DFT code's and VASP's mean charges of an element differed by 0.01 e in the median, and by about 0.3 e at most, in perchlorates, where our DFT code's match a calculation with all the electrons."}, "notes": ["Sites are numbered by element in the order of the structure's list, and are given only where an element's atoms differ by 0.05 e or more.", "A Bader charge is not an oxidation state: in a salt it's usually smaller, and in an alloy it also counts how the atoms share the space.", "Our own script averages the atoms' charges, and gives any maximum of the density on a bond between two like atoms of a non-metal or metalloid to those atoms.", "The values leave out spin–orbit coupling.", "The remaining notes are on the crystal's structure and ground state.", "The magnetic orders were compared without spin–orbit coupling, which is strong on Rh, and can change which is lowest.", "r²SCAN can choose the wrong magnetic order, or give one to a crystal that really has none."], "caution": "The crystal's structure or ground state is in some doubt; see the notes after the results.", "values": {"mean_charges_e": {"K": 0.85, "Rh": 1.92, "Ac": 2.28, "O": -1.17}, "charges_of_unlike_sites_e": {"O1": -1.42, "O2": -1.12}, "mean_basin_volumes_Å3": {"K": 18.2, "Rh": 9.3, "Ac": 20.8, "O": 14.2}}, "structure": {"cell": {"a": 5.709, "c": 39.757}, "sites": [["K", "12c", 0, 0, 0.0861], ["Rh", "6b", 0, 0, 0], ["Ac", "12c", 0, 0, 0.1914], ["O", "6a", 0, 0, 0.25], ["O", "36f", 0.0136, 0.4699, 0.194]], "relaxed_in": "r²SCAN", "starting_structure": "a guess, made by putting other elements into another crystal's structure, and relaxing or resizing it with learned potentials"}, "ground_state": {"method": "r²SCAN", "program": "our DFT code", "energy_above_hull_meV_per_atom": 0, "magnetic_order": "antiferromagnetic"}, "notes_on_the_results": {"notes": ["The remaining notes are on the crystal's structure and ground state.", "Without a U, the gap in r²SCAN of a compound with moments on an open d shell can be several times too narrow."]}, "run_times": {"this_property": ["Our DFT code, r²SCAN single point with Bader charges (48 atoms, 72 k-points, spin-polarised): 3.4 min on 16 vCPUs (Intel Xeon)."]}}